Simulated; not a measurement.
{"series": "Mo clusters on α-cristobalite SiO₂(101) with 4.9 NH₂ per nm²", "what_changes": "the number of atoms", "about": "These values are gathered from the members' own records, and the series may have further members that aren't given here. A pair of members is compared in the methods that have both. The methods disagree on it if two put it in opposite orders, each by more than any stated margin, and it's otherwise too close to tell if one is within that margin. Signs are counted likewise. A percentage is null where the mean size is within the margin. Agreement between methods doesn't show that they're right.", "quantities": [{"quantity": "heaped less flat, for the whole cluster (positive if flat is lower), in eV", "methods_and_checks": ["Slab DFT in our DFT code, on the lowest flat and heaped clusters that a search with learned potentials and DFT found. Each semilocal method relaxed those, and any hybrid's or VASP's values are single points. A positive binding is a gain. One that breaks or much stretches a bond of the slab counts as reacted, and is used only where no other was found, or where most clusters react. A cluster is heaped if an atom sits on top of others, or stands over 1.2 Å above one and clearly further from the slab, so an upright one counts. Any other is called flat, and can be tilted, puckered or even three-dimensional. Either may be a saddle. This method missed our own marks against measurements. In r²SCAN+rVV10, dimers' binding on metals had a median error of 47% (0.09 eV; always guessing the measured median gives 34%), too strong in 6 of 14, with the right sign in 10 of 11 changes over 0.1 eV. Lone atoms' binding, nearly all on metals, had a median error of 26% (0.53 eV; always guessing the measured median gives 15%), too strong in 21 of 26, with the right sign in 48 of 62 changes over 0.1 eV. Whether the flat cluster of six is the lower gave the observed wetting in 50 of 59 pairs, and wrongly said 'wets' in 9 and 'does not wet' in 0, while guessing that metals alone are wetted gets 50. No nitride, silica or passivated face was among these. The search can miss a form's lowest cluster, and the slab, its mesh or a sheet's cell can be too small. A search of twice the effort from another seed, on 25 random pairs whose surface mostly stays intact, ended over 0.1 eV lower for 8 of 129 structures and as much higher for 1 (by at most 1.2 eV, or 11% of that one's binding against free atoms). It found 6 forms that the first hadn't, and missed 3. With a denser mesh (and a metal one layer thicker) or a wider sheet, the binding per atom of 12 clusters of four against free atoms moved by at most 0.09 eV (2%). Heaped less flat moved by at most 0.11 eV (10% of its mean size), but for one case whose new search missed the lowest heap, by 2.0 eV."], "members": [{"member": "2 atoms", "note": "Its own record lists doubts.", "r²SCAN+rVV10": -0.1, "PBEsol": 0.03, "rev-vdW-DF2": -0.03, "HSE06+D3(BJ)": -0.19}, {"member": "3 atoms", "note": "A reacted structure lies 1.4 eV lower in r²SCAN+rVV10. Its own record lists doubts.", "r²SCAN+rVV10": -0.31, "PBEsol": -0.46, "rev-vdW-DF2": -0.35}, {"member": "4 atoms", "note": "Its own record lists doubts.", "r²SCAN+rVV10": -0.44, "PBEsol": -1.01, "rev-vdW-DF2": -0.85, "HSE06+D3(BJ)": -0.25}, {"member": "5 atoms", "note": "A reacted structure lies 0.4 eV lower in r²SCAN+rVV10. Its own record lists doubts.", "r²SCAN+rVV10": -1.75, "PBEsol": -1.57, "rev-vdW-DF2": -1.5}], "agreement": {"margin": 0.05, "all methods": {"on_each_member's_sign": {"agree": 3, "disagree": 0, "too_close_to_tell": 1}, "on_each_pair's_order": {"agree": 6, "disagree": 0}}, "PBEsol against r²SCAN+rVV10": {"on_each_member's_sign": {"agree": 3, "disagree": 0, "too_close_to_tell": 1}, "on_each_pair's_order": {"agree": 6, "disagree": 0}, "mean_difference": -0.103, "mean_absolute_difference_as_percent_of_the_mean_size": 39.6, "mean_absolute_difference_in_changes_between_members_as_percent_of_their_mean_size": 49.8}, "rev-vdW-DF2 against r²SCAN+rVV10": {"on_each_member's_sign": {"agree": 3, "disagree": 0, "too_close_to_tell": 1}, "on_each_pair's_order": {"agree": 6, "disagree": 0}, "mean_difference": -0.0325, "mean_absolute_difference_as_percent_of_the_mean_size": 29.6, "mean_absolute_difference_in_changes_between_members_as_percent_of_their_mean_size": 41.1}, "HSE06+D3(BJ) against r²SCAN+rVV10": {"on_each_member's_sign": {"agree": 2, "disagree": 0}, "on_each_pair's_order": {"agree": 1, "disagree": 0}, "mean_difference": 0.05, "mean_absolute_difference_as_percent_of_the_mean_size": 51.9, "mean_absolute_difference_in_changes_between_members_as_percent_of_their_mean_size": 82.4}}}, {"quantity": "binding of the last atom, against a lone adatom, in eV", "methods_and_checks": ["Slab DFT in our DFT code, on the lowest flat and heaped clusters that a search with learned potentials and DFT found. Each semilocal method relaxed those, and any hybrid's or VASP's values are single points. A positive binding is a gain. One that breaks or much stretches a bond of the slab counts as reacted, and is used only where no other was found, or where most clusters react. A cluster is heaped if an atom sits on top of others, or stands over 1.2 Å above one and clearly further from the slab, so an upright one counts. Any other is called flat, and can be tilted, puckered or even three-dimensional. Either may be a saddle. This method missed our own marks against measurements. In r²SCAN+rVV10, dimers' binding on metals had a median error of 47% (0.09 eV; always guessing the measured median gives 34%), too strong in 6 of 14, with the right sign in 10 of 11 changes over 0.1 eV. Lone atoms' binding, nearly all on metals, had a median error of 26% (0.53 eV; always guessing the measured median gives 15%), too strong in 21 of 26, with the right sign in 48 of 62 changes over 0.1 eV. Whether the flat cluster of six is the lower gave the observed wetting in 50 of 59 pairs, and wrongly said 'wets' in 9 and 'does not wet' in 0, while guessing that metals alone are wetted gets 50. No nitride, silica or passivated face was among these. The search can miss a form's lowest cluster, and the slab, its mesh or a sheet's cell can be too small. A search of twice the effort from another seed, on 25 random pairs whose surface mostly stays intact, ended over 0.1 eV lower for 8 of 129 structures and as much higher for 1 (by at most 1.2 eV, or 11% of that one's binding against free atoms). It found 6 forms that the first hadn't, and missed 3. With a denser mesh (and a metal one layer thicker) or a wider sheet, the binding per atom of 12 clusters of four against free atoms moved by at most 0.09 eV (2%). Heaped less flat moved by at most 0.11 eV (10% of its mean size), but for one case whose new search missed the lowest heap, by 2.0 eV."], "members": [{"member": "2 atoms", "note": "Its own record lists doubts.", "r²SCAN+rVV10": 2.84, "PBEsol": 5.18, "rev-vdW-DF2": 4.69, "HSE06+D3(BJ)": 2.52}, {"member": "3 atoms", "note": "A reacted structure lies 1.4 eV lower in r²SCAN+rVV10. Its own record lists doubts.", "r²SCAN+rVV10": 1.95, "PBEsol": 3.28, "rev-vdW-DF2": 2.88}, {"member": "4 atoms", "note": "Its own record lists doubts.", "r²SCAN+rVV10": 3.37, "PBEsol": 4.94, "rev-vdW-DF2": 4.54}, {"member": "5 atoms", "note": "A reacted structure lies 0.4 eV lower in r²SCAN+rVV10. Its own record lists doubts.", "r²SCAN+rVV10": 3.31, "PBEsol": 4.39, "rev-vdW-DF2": 4.06}, {"member": "6 atoms", "note": "A reacted structure lies 0.5 eV lower in r²SCAN+rVV10. Its own record lists doubts.", "r²SCAN+rVV10": 3.8, "PBEsol": 5.27, "rev-vdW-DF2": 4.83}], "agreement": {"margin": 0.05, "all methods": {"on_each_member's_sign": {"agree": 5, "disagree": 0}, "on_each_pair's_order": {"agree": 8, "disagree": 2}}, "PBEsol against r²SCAN+rVV10": {"on_each_member's_sign": {"agree": 5, "disagree": 0}, "on_each_pair's_order": {"agree": 8, "disagree": 2}, "mean_difference": 1.56, "mean_absolute_difference_as_percent_of_the_mean_size": 51.0, "mean_absolute_difference_in_changes_between_members_as_percent_of_their_mean_size": 65.2}, "rev-vdW-DF2 against r²SCAN+rVV10": {"on_each_member's_sign": {"agree": 5, "disagree": 0}, "on_each_pair's_order": {"agree": 8, "disagree": 2}, "mean_difference": 1.15, "mean_absolute_difference_as_percent_of_the_mean_size": 37.5, "mean_absolute_difference_in_changes_between_members_as_percent_of_their_mean_size": 57.7}}}, {"quantity": "energy per atom over the bulk metal, in eV", "methods_and_checks": ["Slab DFT in our DFT code, on the lowest flat and heaped clusters that a search with learned potentials and DFT found. Each semilocal method relaxed those, and any hybrid's or VASP's values are single points. A positive binding is a gain. One that breaks or much stretches a bond of the slab counts as reacted, and is used only where no other was found, or where most clusters react. A cluster is heaped if an atom sits on top of others, or stands over 1.2 Å above one and clearly further from the slab, so an upright one counts. Any other is called flat, and can be tilted, puckered or even three-dimensional. Either may be a saddle. This method missed our own marks against measurements. In r²SCAN+rVV10, dimers' binding on metals had a median error of 47% (0.09 eV; always guessing the measured median gives 34%), too strong in 6 of 14, with the right sign in 10 of 11 changes over 0.1 eV. Lone atoms' binding, nearly all on metals, had a median error of 26% (0.53 eV; always guessing the measured median gives 15%), too strong in 21 of 26, with the right sign in 48 of 62 changes over 0.1 eV. Whether the flat cluster of six is the lower gave the observed wetting in 50 of 59 pairs, and wrongly said 'wets' in 9 and 'does not wet' in 0, while guessing that metals alone are wetted gets 50. No nitride, silica or passivated face was among these. The search can miss a form's lowest cluster, and the slab, its mesh or a sheet's cell can be too small. A search of twice the effort from another seed, on 25 random pairs whose surface mostly stays intact, ended over 0.1 eV lower for 8 of 129 structures and as much higher for 1 (by at most 1.2 eV, or 11% of that one's binding against free atoms). It found 6 forms that the first hadn't, and missed 3. With a denser mesh (and a metal one layer thicker) or a wider sheet, the binding per atom of 12 clusters of four against free atoms moved by at most 0.09 eV (2%). Heaped less flat moved by at most 0.11 eV (10% of its mean size), but for one case whose new search missed the lowest heap, by 2.0 eV."], "members": [{"member": "2 atoms", "note": "Its own record lists doubts.", "r²SCAN+rVV10": 4.04, "PBEsol": 4.12, "rev-vdW-DF2": 3.91}, {"member": "3 atoms", "note": "A reacted structure lies 1.4 eV lower in r²SCAN+rVV10. Its own record lists doubts.", "r²SCAN+rVV10": 3.86, "PBEsol": 3.89, "rev-vdW-DF2": 3.73}, {"member": "4 atoms", "note": "Its own record lists doubts.", "r²SCAN+rVV10": 3.41, "PBEsol": 3.36, "rev-vdW-DF2": 3.23}, {"member": "5 atoms", "note": "A reacted structure lies 0.4 eV lower in r²SCAN+rVV10. Its own record lists doubts.", "r²SCAN+rVV10": 3.16, "PBEsol": 3.15, "rev-vdW-DF2": 3.02}, {"member": "6 atoms", "note": "A reacted structure lies 0.5 eV lower in r²SCAN+rVV10. Its own record lists doubts.", "r²SCAN+rVV10": 2.91, "PBEsol": 2.87, "rev-vdW-DF2": 2.76}], "agreement": {"margin": 0.04, "all methods": {"on_each_member's_sign": {"agree": 5, "disagree": 0}, "on_each_pair's_order": {"agree": 10, "disagree": 0}}, "PBEsol against r²SCAN+rVV10": {"on_each_member's_sign": {"agree": 5, "disagree": 0}, "on_each_pair's_order": {"agree": 10, "disagree": 0}, "mean_difference": 0.002, "mean_absolute_difference_as_percent_of_the_mean_size": 1.2, "mean_absolute_difference_in_changes_between_members_as_percent_of_their_mean_size": 11.1}, "rev-vdW-DF2 against r²SCAN+rVV10": {"on_each_member's_sign": {"agree": 5, "disagree": 0}, "on_each_pair's_order": {"agree": 10, "disagree": 0}, "mean_difference": -0.146, "mean_absolute_difference_as_percent_of_the_mean_size": 4.2, "mean_absolute_difference_in_changes_between_members_as_percent_of_their_mean_size": 4.1}}}]}